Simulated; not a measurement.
{"material": "Fm-3m ZrO₂(110) on Fm-3m Mg₂Ge(110)", "family": "junctions of semiconductors and insulators", "design": {"substrate": "Mg2Ge", "film": "ZrO2 Fm-3m", "fit": 1}, "method": "One abrupt interface between two stoichiometric slabs in vacuum, at 0 K, with the film strained to the substrate. Indices are on the axes of each space group's standard setting. Each crystal was relaxed beforehand in r²SCAN+rVV10 in VASP. The learned potential PET-MAD ranked its faces and endings, and with D3 chose the arrangement, and but for magnetic metals and some other magnets set the film's thinning and inner displacements and each slab's far face, which DFT holds as they are. r²SCAN+rVV10 in our DFT code (PAW, 480 eV, dipole correction) relaxed up to 6 Å on each side of the interface, and the same atoms of each slab alone, for up to three pairs of endings. The values are those of the pair with the highest work of separation less the cost of its two cuts, which is the potential's less what the bare slabs gain in DFT. Band edges are those of the unstrained bulk crystals in HSE06, plus any spin–orbit shift from r²SCAN in VASP, lined up by the atoms' potentials in each slab's middle, and followed to the interface along any field there.", "check_against_measurements": {"summary": "The valence offsets were compared with published measurements on 103 pairs, whatever face was measured, and the conduction offsets on 40, many of them derived from measured gaps. They were 0.91 and 0.93 eV off (root mean square). Half of the valence offsets were within 0.38 eV, but 19 missed by over 1 eV, and the worst by 3.9 eV. Sorted afterwards, those with a face that is said to be made neutral by a partly filled plane, or with a warning of a field, did no better than predicting no change, and those with a gap of over 6 eV were about 1.2 eV off. The work and the dipole are unchecked. About a fifth of the library was added after this comparison: most of its magnets, ordered alloys and semimetals, every crystal of over 24 atoms, and those with Pr, Nd or a noble gas.", "properties": {"valence offset": {"bar": "missed, with a mean error in a change of 0.92 eV, against a bar of 0.35 and 1.76 for predicting no change", "least_change_taken_as_resolved": "0.95 eV"}, "conduction offset": {"bar": "missed, with a mean error in a change of 0.70 eV, against a bar of 0.35 and 1.42 for predicting no change", "least_change_taken_as_resolved": "0.95 eV"}}}, "known_limit": "Our DFT code often warns that a k-mesh, which is shifted off Γ, lacks the crystal's symmetry. For 107 bulk crystals with that warning, the HSE06 gaps were within 0.1 eV of VASP's. Its effect on the slabs is untested.", "warnings": ["Nothing tests how far the two crystals would react in time, or whether this interface could be grown. Other faces, endings or oxygen contents can give very different values."], "caution": "Some of these results are doubtful; see the notes after them.", "substrate": {"formula": "Mg2Ge", "space_group": "Fm-3m", "lattice_lengths_A": [6.343, 6.343, 6.343], "face": "(110)", "cells_in_the_ending": 1, "outer_planes_before_relaxing": "Mg₂Ge, Mg₂Ge at 2.2 Å", "on_the_relaxed_bare_face": "each element's outermost atom lies at a depth of 0.0 Å for Ge and 0.1 Å for Mg", "hse06_gap_eV": 0.42, "r2scan_rvv10_gap_without_spin_orbit_coupling_eV": 0.39, "spin_orbit_coupling_included": true, "bare_ionisation_energy_eV": 4.12, "bare_electron_affinity_eV": 3.7}, "film": {"formula": "ZrO2", "space_group": "Fm-3m", "lattice_lengths_A": [5.081, 5.081, 5.081], "face": "(110)", "cells_in_the_ending": 1, "outer_planes_before_relaxing": "ZrO₂, ZrO₂ at 1.8 Å", "on_the_relaxed_bare_face": "each element's outermost atom lies at a depth of 0.0 Å for O and 0.3 Å for Zr", "note": "The lattice lengths are the unstrained crystal's, and the bare levels the strained film's.", "hse06_gap_eV": 5.0, "r2scan_rvv10_gap_without_spin_orbit_coupling_eV": 3.89, "spin_orbit_coupling_included": true, "bare_ionisation_energy_eV": 6.65, "bare_electron_affinity_eV": 1.65}, "fit": "3 cells of ZrO₂(110) on 2 of Mg₂Ge(110), with [1-1-2] along [001], in 56.9 Å² and 159 atoms; the film is strained by +1.9% and +1.9% in the plane and −1.3% along its normal", "values": {"valence_offset_eV": -4.21, "conduction_offset_eV": 0.36, "work_of_separation_J_per_m2": 1.61, "shortest_distance_across_A": 1.92, "interface_dipole_eV": -1.69, "alignment": "straddling (type I), with the lower conduction edge in Mg₂Ge and the higher valence edge in Mg₂Ge"}, "standard_errors": {}, "definitions": {"valence_offset_eV": "The film's valence edge less the substrate's.", "conduction_offset_eV": "The film's conduction edge less the substrate's.", "work_of_separation_J_per_m2": "The energy to part the interface into two relaxed slabs, with the film still strained.", "shortest_distance_across_A": "The shortest distance between an atom of the substrate and one of the film.", "interface_dipole_eV": "How far joining raises the film's levels against the substrate's, from where a common vacuum level puts them."}, "search": ["the learned potential PET-MAD, with D3's dispersion, relaxed 32 placings, and has a work of separation of 1.90 J/m² for this one", "Mg₂Ge ends, before relaxing and in one cell of its face, in Mg₂Ge, Mg₂Ge at 2.2 Å", "ZrO₂ ends, before relaxing and in one cell of its face, in ZrO₂, ZrO₂ at 1.8 Å"], "other_endings": [], "bonding": "shortest distance across 1.92 Å (O–Mg, the film's atom first); contacts within 1.17 times their covalent radii and 0.7 Å of both atoms' shortest: O–Mg 7.0 per nm² at 1.92–2.09 Å, Zr–Ge 3.5 per nm² at 2.72–3.12 Å, Zr–Mg 1.8 per nm² at 3.45 Å", "structure": {"cell_A": [[0.0, 6.342, 0.0], [-8.97, 0.0, 0.0], [0.0, 0.0, 56.0]], "symbols": "Mg Mg Ge Mg Mg Ge Mg Mg Ge Mg Mg Ge Mg Mg Ge Mg Mg Ge Mg Mg Ge Mg Mg Ge Mg Mg Ge Mg Mg Ge Mg Mg Ge Mg Mg Ge Mg Mg Ge Mg Mg Ge Mg Mg Ge Mg Mg Ge Mg Mg Ge Mg Mg Ge Mg Mg Ge Mg Mg Ge Zr O O Zr O O Zr O O Zr O O Zr O O Zr O O Zr O O Zr O O Zr O O Zr O O Zr O O Zr O O Zr O O Zr O O Zr O O Zr O O Zr O O Zr O O Zr O O Zr O O Zr O O Zr O O Zr O O Zr O O Zr O O Zr O O Zr O O Zr O O Zr O O Zr O O Zr O O Zr O O Zr O O", "substrate_atoms": 60, "positions_from_the_learned_potential_A": [[-4.48, 4.63, 7.72], [-4.48, 1.71, 7.71], [-2.24, 3.17, 7.62], [-2.24, 1.61, 9.87], [-2.24, 4.73, 9.87], [-4.48, 0.0, 9.84], [-4.48, 4.76, 12.13], [-4.48, 1.59, 12.13], [-2.24, 3.17, 12.13], [-2.24, 1.59, 14.38], [-2.24, 4.76, 14.38], [-4.48, 0.0, 14.38], [-4.48, 4.76, 16.62], [-4.48, 1.59, 16.62], [-2.24, 3.17, 16.62], [-2.24, 1.59, 18.86], [-2.24, 4.76, 18.86], [-4.48, 0.0, 18.86], [-4.48, 4.76, 21.1], [-4.48, 1.59, 21.1], [-2.24, 3.17, 21.1], [-2.25, 1.58, 23.41], [-2.25, 4.73, 23.4], [-4.48, 6.34, 23.32], [-4.45, 4.84, 25.71], [-4.57, 1.64, 25.57], [-2.26, 3.17, 25.69], [-2.22, 1.01, 27.25], [-2.99, 4.53, 28.7], [-4.54, 0.14, 27.89], [-8.97, 4.63, 7.72], [-8.97, 1.71, 7.71], [-6.73, 3.17, 7.62], [-6.73, 1.61, 9.87], [-6.73, 4.73, 9.87], [-8.97, 0.0, 9.84], [0.0, 4.76, 12.13], [0.0, 1.59, 12.13], [-6.73, 3.17, 12.13], [-6.73, 1.59, 14.38], [-6.73, 4.76, 14.38], [0.0, 0.0, 14.38], [0.0, 4.76, 16.62], [0.0, 1.59, 16.62], [-6.73, 3.17, 16.62], [-6.73, 1.59, 18.86], [-6.73, 4.76, 18.86], [0.0, 0.0, 18.86], [0.0, 4.76, 21.1], [0.0, 1.59, 21.1], [-6.73, 3.17, 21.1], [-6.72, 1.6, 23.33], [-6.72, 4.77, 23.36], [-0.01, 6.34, 23.32], [-0.03, 4.74, 25.67], [-8.86, 1.6, 25.56], [-6.71, 3.23, 25.51], [-6.8, 1.6, 27.78], [-6.8, 4.83, 27.97], [-8.91, 6.3, 27.76], [-0.43, 5.13, 48.05], [-1.16, 0.93, 48.34], [-8.54, 3.17, 48.38], [-0.4, 2.0, 46.81], [-7.21, 1.88, 46.57], [-8.67, 6.15, 46.51], [-0.18, 5.49, 44.56], [-0.75, 1.5, 44.75], [-8.21, 3.65, 44.6], [-0.2, 2.29, 42.9], [-6.93, 2.28, 42.9], [-8.41, 0.18, 42.9], [-0.2, 5.46, 41.13], [-0.95, 1.23, 41.13], [-8.41, 3.35, 41.13], [-0.2, 2.29, 39.36], [-6.93, 2.28, 39.36], [-8.41, 0.18, 39.36], [-0.2, 5.46, 37.59], [-0.95, 1.23, 37.58], [-8.41, 3.35, 37.58], [-0.2, 2.29, 35.81], [-6.93, 2.28, 35.81], [-8.41, 0.18, 35.81], [-0.2, 5.41, 34.11], [-1.06, 1.1, 33.97], [-8.58, 3.28, 34.1], [-0.26, 2.3, 32.38], [-7.11, 2.76, 32.17], [-8.25, 0.41, 32.28], [-0.11, 5.9, 30.51], [-0.96, 1.46, 30.58], [-6.72, 3.14, 28.91], [-3.42, 0.9, 48.05], [-4.15, 3.04, 48.34], [-2.56, 5.28, 48.38], [-3.39, 4.11, 46.81], [-1.23, 4.0, 46.57], [-2.69, 1.93, 46.51], [-3.17, 1.26, 44.56], [-3.74, 3.61, 44.75], [-2.23, 5.76, 44.6], [-3.19, 4.41, 42.9], [-0.95, 4.4, 42.9], [-2.43, 2.3, 42.9], [-3.19, 1.23, 41.13], [-3.94, 3.34, 41.13], [-2.43, 5.47, 41.13], [-3.19, 4.41, 39.36], [-0.95, 4.4, 39.36], [-2.43, 2.3, 39.36], [-3.19, 1.23, 37.59], [-3.94, 3.34, 37.58], [-2.43, 5.47, 37.58], [-3.19, 4.41, 35.81], [-0.95, 4.4, 35.81], [-2.43, 2.3, 35.81], [-3.28, 1.35, 34.1], [-4.14, 3.16, 34.18], [-2.35, 5.09, 33.94], [-2.93, 4.54, 32.04], [-0.65, 4.45, 31.97], [-2.46, 2.52, 32.34], [-3.14, 1.3, 30.63], [-3.72, 3.31, 30.16], [-2.27, 5.57, 30.32], [-6.41, 3.01, 48.05], [-7.14, 5.16, 48.34], [-5.55, 1.05, 48.38], [-6.38, 6.23, 46.81], [-4.22, 6.11, 46.57], [-5.68, 4.04, 46.51], [-6.16, 3.38, 44.56], [-6.73, 5.73, 44.75], [-5.22, 1.53, 44.6], [-6.18, 0.18, 42.9], [-3.94, 0.17, 42.9], [-5.42, 4.41, 42.9], [-6.18, 3.35, 41.13], [-6.93, 5.45, 41.13], [-5.42, 1.24, 41.13], [-6.18, 0.18, 39.36], [-3.94, 0.17, 39.36], [-5.42, 4.41, 39.36], [-6.18, 3.35, 37.59], [-6.93, 5.45, 37.58], [-5.42, 1.24, 37.58], [-6.18, 0.18, 35.81], [-3.94, 0.17, 35.81], [-5.42, 4.41, 35.81], [-6.2, 3.32, 34.11], [-6.99, 5.28, 33.97], [-5.57, 1.11, 33.92], [-6.15, 0.01, 32.18], [-3.56, 0.24, 32.31], [-5.08, 4.56, 32.2], [-5.89, 3.33, 30.65], [-7.07, 5.25, 30.57], [-5.29, 1.34, 30.87]], "relaxed_positions_A": [[-4.48, 4.63, 7.72], [-4.48, 1.71, 7.71], [-2.24, 3.17, 7.62], [-2.24, 1.61, 9.87], [-2.24, 4.73, 9.87], [-4.48, 0.0, 9.84], [-4.48, 4.76, 12.13], [-4.48, 1.59, 12.13], [-2.24, 3.17, 12.13], [-2.24, 1.59, 14.38], [-2.24, 4.76, 14.38], [-4.48, 0.0, 14.38], [-4.48, 4.76, 16.62], [-4.48, 1.59, 16.62], [-2.24, 3.17, 16.62], [-2.24, 1.59, 18.86], [-2.24, 4.76, 18.86], [-4.48, 0.0, 18.86], [-4.48, 4.76, 21.1], [-4.48, 1.59, 21.1], [-2.24, 3.17, 21.1], [-2.25, 1.57, 23.38], [-2.25, 4.74, 23.37], [-4.48, 6.33, 23.36], [-4.42, 4.83, 25.69], [-4.55, 1.65, 25.56], [-2.25, 3.18, 25.75], [-2.2, 1.03, 27.27], [-2.9, 4.5, 28.63], [-4.53, 0.13, 27.97], [-8.97, 4.63, 7.72], [-8.97, 1.71, 7.71], [-6.73, 3.17, 7.62], [-6.73, 1.61, 9.87], [-6.73, 4.73, 9.87], [-8.97, 0.0, 9.84], [0.0, 4.76, 12.13], [0.0, 1.59, 12.13], [-6.73, 3.17, 12.13], [-6.73, 1.59, 14.38], [-6.73, 4.76, 14.38], [0.0, 0.0, 14.38], [0.0, 4.76, 16.62], [0.0, 1.59, 16.62], [-6.73, 3.17, 16.62], [-6.73, 1.59, 18.86], [-6.73, 4.76, 18.86], [0.0, 0.0, 18.86], [0.0, 4.76, 21.1], [0.0, 1.59, 21.1], [-6.73, 3.17, 21.1], [-6.71, 1.6, 23.32], [-6.72, 4.77, 23.34], [-0.0, 6.34, 23.35], [-0.03, 4.73, 25.63], [-8.87, 1.62, 25.54], [-6.7, 3.22, 25.53], [-6.79, 1.6, 27.78], [-6.77, 4.77, 27.83], [-8.91, 6.26, 27.79], [-0.44, 5.14, 48.04], [-1.16, 0.94, 48.33], [-8.54, 3.18, 48.37], [-0.4, 2.01, 46.8], [-7.21, 1.89, 46.56], [-8.68, 6.17, 46.5], [-0.18, 5.5, 44.55], [-0.75, 1.51, 44.74], [-8.21, 3.66, 44.59], [-0.2, 2.3, 42.89], [-6.93, 2.29, 42.89], [-8.42, 0.19, 42.89], [-0.2, 5.47, 41.12], [-0.95, 1.24, 41.12], [-8.42, 3.36, 41.12], [-0.2, 2.3, 39.35], [-6.93, 2.29, 39.35], [-8.42, 0.19, 39.35], [-0.2, 5.47, 37.58], [-0.95, 1.24, 37.58], [-8.42, 3.36, 37.58], [-0.2, 2.3, 35.8], [-6.93, 2.29, 35.8], [-8.42, 0.19, 35.8], [-0.21, 5.42, 34.05], [-1.07, 1.09, 34.0], [-8.59, 3.28, 34.12], [-0.28, 2.31, 32.39], [-7.14, 2.8, 32.16], [-8.26, 0.44, 32.31], [-0.14, 5.94, 30.48], [-1.01, 1.48, 30.62], [-6.74, 3.15, 28.91], [-3.43, 0.91, 48.04], [-4.15, 3.05, 48.33], [-2.56, 5.29, 48.37], [-3.39, 4.13, 46.8], [-1.23, 4.01, 46.56], [-2.7, 1.94, 46.5], [-3.17, 1.28, 44.55], [-3.74, 3.63, 44.74], [-2.23, 5.77, 44.59], [-3.19, 4.42, 42.89], [-0.95, 4.41, 42.89], [-2.44, 2.31, 42.89], [-3.19, 1.25, 41.12], [-3.94, 3.35, 41.12], [-2.44, 5.48, 41.12], [-3.19, 4.42, 39.35], [-0.95, 4.41, 39.35], [-2.44, 2.31, 39.35], [-3.19, 1.25, 37.58], [-3.94, 3.35, 37.58], [-2.44, 5.48, 37.58], [-3.19, 4.42, 35.8], [-0.95, 4.41, 35.8], [-2.44, 2.31, 35.8], [-3.27, 1.33, 34.06], [-4.16, 3.13, 34.25], [-2.4, 5.13, 33.96], [-2.93, 4.53, 32.0], [-0.66, 4.48, 32.02], [-2.47, 2.54, 32.4], [-3.2, 1.28, 30.56], [-3.7, 3.33, 30.18], [-2.25, 5.54, 30.3], [-6.42, 3.02, 48.04], [-7.14, 5.17, 48.33], [-5.55, 1.07, 48.37], [-6.38, 6.24, 46.8], [-4.22, 6.12, 46.56], [-5.69, 4.05, 46.5], [-6.16, 3.39, 44.55], [-6.73, 5.74, 44.74], [-5.22, 1.55, 44.59], [-6.18, 0.19, 42.89], [-3.94, 0.18, 42.89], [-5.43, 4.42, 42.89], [-6.18, 3.36, 41.12], [-6.93, 5.47, 41.12], [-5.43, 1.25, 41.12], [-6.18, 0.19, 39.35], [-3.94, 0.18, 39.35], [-5.43, 4.42, 39.35], [-6.18, 3.36, 37.58], [-6.93, 5.47, 37.58], [-5.43, 1.25, 37.58], [-6.18, 0.19, 35.8], [-3.94, 0.18, 35.8], [-5.43, 4.42, 35.8], [-6.2, 3.32, 34.04], [-7.02, 5.28, 33.99], [-5.58, 1.09, 33.92], [-6.16, 0.0, 32.17], [-3.58, 0.23, 32.26], [-5.09, 4.52, 32.27], [-5.9, 3.37, 30.62], [-7.07, 5.26, 30.64], [-5.32, 1.39, 30.9]], "largest_force_eV_per_A": 0.059}, "notes_on_the_results": {"warnings": ["The joined cell has rearranged, moving an atom of O in ZrO₂ by 2.3 Å, and another search could end elsewhere.", "The crystals have begun to react or mix, and the values include that. These atoms have lost at least half of their shortest bonds to their own crystal, and are bonded to the other: 1 O of ZrO₂ (from Zr to Mg)."]}, "run_times": ["structure search with the learned potential PET-MAD and D3 (159 atoms): 648 s on 16 vCPUs (AMD EPYC).", "r²SCAN+rVV10 potentials and edges of a bulk crystal in our DFT code, 2 runs (3 atoms): 3 to 4 s each on 16 vCPUs (AMD EPYC).", "HSE06 band edges of a bulk crystal in our DFT code, 2 runs (3 atoms): 7 to 9 s each on 16 vCPUs (AMD EPYC, Intel Xeon).", "r²SCAN+rVV10 relaxation of a slab in our DFT code, 3 runs (60 to 159 atoms): 64 to 411 s each on 16 vCPUs (AMD EPYC).", "r²SCAN+rVV10 single point of a slab in our DFT code, 3 runs (60 to 159 atoms): 77 to 337 s each on 16 vCPUs (AMD EPYC, Intel Xeon)."]}